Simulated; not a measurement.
{"property": "nucleation of a metal on a surface: a small cluster, flat against heaped", "metal": "Nb", "atoms": 3, "substrate": "α-cristobalite SiO₂(101) with 4.9 F per nm²", "series": ["Nb clusters on α-cristobalite SiO₂(101) with 4.9 F per nm², by the number of atoms", "Clusters of 3 atoms on α-cristobalite SiO₂(101) with 4.9 F per nm², by the metal", "Clusters of 3 Nb atoms, by the substrate"], "slab": "The slab was cut from the bulk crystal, with two sheets of tetrahedra. Its lowest layers are held at the bulk's places, and their cut bonds are capped with H. Its top was annealed with the learned potential PET-MAD-S 1.6, and r²SCAN+rVV10 then chose among several forms. Its cell has 104 atoms.", "method": "Plane-wave PAW DFT, with a dipole correction, a 2×2 k-mesh and 0.03 eV of Gaussian smearing, from which the energies are extrapolated to none. r²SCAN+rVV10 (cutoff 570 eV) chose the structures. PBEsol (510 eV) and rev-vdW-DF2 (510 eV) relaxed those again wherever they give a value, with no wider search. All are on r²SCAN+rVV10's lattice. In the DFT code each final energy had a search for lower electronic states with collinear spins, which doesn't try every magnetic order. There is no spin–orbit, zero-point or thermal term, and no vibrations were calculated. The free atom is in each method's lowest state, which needn't be the real atom's.", "search": "The learned potentials PET-MAD-S v1.6.0 and PET-OMat-S v1.0.0 (with D3) and a third one relaxed 370 random, grown and altered starts, and any that split or came within 4.3 Å of its periodic image was dropped. r²SCAN+rVV10 at 450 eV on a 1×1 k-mesh shifted off Γ began to relax 20 of their low structures, and went on with 10, of which 6 had the full settings. A potential also chose some of the relaxations' steps, but every structure here ends on DFT's own forces (at most 0.06 eV/Å, or 0.08 in the other relaxed methods).", "definitions": "A cluster is heaped if an atom sits on top of others, or stands over 1.2 Å above one and clearly further from the slab, so an upright one counts. Any other is called flat, and can be tilted, puckered or even three-dimensional. Either may be a saddle. One under which a bond of the slab has parted counts apart, as reacted. Reactions, alloying and defects weren't searched for. But for their difference, the energies are of the lower of flat and heaped, and a positive binding is a gain.", "known_errors": "This method missed our own marks against measurements. In r²SCAN+rVV10, dimers' binding on metals had a median error of 47% (0.09 eV; always guessing the measured median gives 34%), too strong in 6 of 14, with the right sign in 10 of 11 changes over 0.1 eV. Lone atoms' binding, nearly all on metals, had a median error of 26% (0.53 eV; always guessing the measured median gives 15%), too strong in 21 of 26, with the right sign in 48 of 62 changes over 0.1 eV. Whether the flat cluster of six is the lower gave the observed wetting in 50 of 59 pairs, and wrongly said 'wets' in 9 and 'does not wet' in 0, while guessing that metals alone are wetted gets 50. No nitride, silica or passivated face was among these. A search of twice the effort from another seed, on 25 random pairs of this sort, ended over 0.1 eV lower for 8 of 129 structures and as much higher for 1 (by at most 1.2 eV, or 11% of that one's binding against free atoms). It found 6 forms that the first hadn't, and missed 3. With a denser mesh (and a metal one layer thicker) or a wider sheet, the binding per atom of 12 clusters of four against free atoms moved by at most 0.09 eV (2%). Heaped less flat moved by at most 0.11 eV (10% of its mean size), but for one case whose new search missed the lowest heap, by 2.0 eV.", "doubts": ["Some of these results are doubtful; see the notes after them."], "note": "Its flat form's atoms differ in height by 1.3 Å, so that form isn't a level layer.", "energies_eV": {"binding per atom, against lone adatoms": {"r²SCAN+rVV10": 2.71, "PBEsol": 3.63, "rev-vdW-DF2": 3.37}, "binding of the last atom, against a lone adatom": {"r²SCAN+rVV10": 4.12, "PBEsol": 5.3, "rev-vdW-DF2": 4.97}, "energy per atom over the bulk metal": {"r²SCAN+rVV10": 3.61, "PBEsol": 3.66, "rev-vdW-DF2": 3.52}, "binding per atom, against free atoms": {"r²SCAN+rVV10": 3.15, "PBEsol": 4.04, "rev-vdW-DF2": 3.82}}, "agreement_on_the_sign": {"binding per atom, against lone adatoms": "all 3 methods agree"}, "reacted_over_the_lowest_intact_in_r²SCAN+rVV10_eV": -2.16, "structures_in_r²SCAN+rVV10": {"surface_cell_ang": [[12.86, 0.0], [-2.05, 12.69]], "flat": {"shape": "planar", "raised_atoms": 0, "distances_between_neighbours_ang": [2.39, 2.39, 2.44], "each_atom's_nearest_in_the_slab_ang": ["O 2.26, Si 2.55", "F 2.25", "O 2.48"], "heights_over_the_clean_slab's_highest_atom_but_H_ang": [-0.22, 1.05, 0.8], "largest_move_of_a_slab_atom_but_H_ang": 1.24, "bader_charge_e": 1.21, "atoms'_Hirshfeld_moments_muB": [-0.2, -0.2, 1.3], "moment_of_the_cell_muB": 1.0, "highest_filled_and_lowest_empty_level_on_the_mesh_from_the_vacuum_eV": [-4.06, -2.84], "binding_within_the_cluster_lifted_off_and_frozen_eV": 7.09, "binding_of_that_frozen_cluster_to_the_slab_eV": 2.38, "distance_to_its_periodic_image_ang": 10.5, "atoms_from_its_middle_ang": ["Nb 1.16 0.19 -0.76", "Nb -0.65 1.09 0.51", "Nb -0.51 -1.28 0.26"], "nearest_slab_atoms_ang": ["F -1.56 2.39 -1.09", "O 0.31 -0.16 -2.83", "O -0.97 -2.40 -1.91", "Si -0.72 1.22 -2.15", "F 3.11 -1.55 -1.00", "F 2.99 2.17 -0.59", "Si 0.08 -1.74 -3.00"]}, "heaped": {"shape": "planar", "raised_atoms": 1, "distances_between_neighbours_ang": [2.26, 2.29, 2.43], "each_atom's_nearest_in_the_slab_ang": ["F 2.48, F 2.57", "F 4.43", "F 2.86"], "heights_over_the_clean_slab's_highest_atom_but_H_ang": [1.1, 3.29, 1.35], "largest_move_of_a_slab_atom_but_H_ang": 0.27, "bader_charge_e": 0.23, "atoms'_Hirshfeld_moments_muB": [0.6, 1.0, -0.6], "moment_of_the_cell_muB": 1.0, "highest_filled_and_lowest_empty_level_on_the_mesh_from_the_vacuum_eV": [-3.52, -2.68], "binding_within_the_cluster_lifted_off_and_frozen_eV": 7.27, "binding_of_that_frozen_cluster_to_the_slab_eV": 0.61, "distance_to_its_periodic_image_ang": 10.6, "atoms_from_its_middle_ang": ["Nb 1.08 0.21 -0.81", "Nb 0.07 -0.09 1.38", "Nb -1.15 -0.12 -0.56"], "nearest_slab_atoms_ang": ["F 2.05 -1.50 -2.33", "F 1.74 2.43 -1.91", "F -2.05 1.86 -2.42"]}, "reacted": {"shape": "planar", "distances_between_neighbours_ang": [2.32, 2.43, 2.92], "each_atom's_nearest_in_the_slab_ang": ["F 1.88, F 2.02", "O 2.33", "F 2.08"], "heights_over_the_clean_slab's_highest_atom_but_H_ang": [1.05, 0.36, 0.7], "slab_bonds_parted": {"F–Si": 2}, "largest_move_of_a_slab_atom_but_H_ang": 2.97, "bader_charge_e": 2.4, "atoms'_Hirshfeld_moments_muB": [0.1, -0.1, 0.8], "moment_of_the_cell_muB": 1.0, "highest_filled_and_lowest_empty_level_on_the_mesh_from_the_vacuum_eV": [-4.49, -3.33], "distance_to_its_periodic_image_ang": 10.0, "atoms_from_its_middle_ang": ["Nb 1.48 0.54 0.35", "Nb -0.07 -1.20 -0.34", "Nb -1.41 0.66 -0.01"], "nearest_slab_atoms_ang": ["F 2.92 -0.40 1.11", "F 0.08 1.98 0.60", "O -0.65 -1.60 -2.56", "Si -1.61 -0.16 -2.44", "Si 2.20 1.32 -2.03", "F 2.16 -2.96 -1.14", "F -1.65 3.91 -0.74"]}}, "lone_adatom": {"binding_against_the_free_atom_eV": {"r²SCAN+rVV10": 0.45, "PBEsol": 0.41, "rev-vdW-DF2": 0.46}, "in_r²SCAN+rVV10": {"each_atom's_nearest_in_the_slab_ang": ["O 2.39"], "heights_over_the_clean_slab's_highest_atom_but_H_ang": [0.86], "largest_move_of_a_slab_atom_but_H_ang": 0.12, "bader_charge_e": 0.14, "atoms'_Hirshfeld_moments_muB": [4.6], "moment_of_the_cell_muB": 5.0, "highest_filled_and_lowest_empty_level_on_the_mesh_from_the_vacuum_eV": [-3.63, -2.44]}}, "free_atom's_unpaired_electrons": {"r²SCAN+rVV10": 5.0, "PBEsol": 5.0, "rev-vdW-DF2": 5.0, "HSE06+D3(BJ)": 5.0}, "bulk_metal_cohesive_energy_eV": {"r²SCAN+rVV10": 6.76, "PBEsol": 7.7, "rev-vdW-DF2": 7.34}, "clean_slab_in_r²SCAN+rVV10": {"band_edges_from_the_vacuum_on_a_2x2_mesh_through_Gamma_eV": [-9.39, -2.32]}, "other_runs": "Those of the lone adatom, the clean slab and the other references are in this pair's record of two atoms, and each smaller cluster's in its own.", "notes_on_the_results": {"doubts": ["With 3 Nb, a heaped structure that was about 1.1 eV lower on the rough settings didn't keep that form as it was relaxed further. So the heaped one that is left lies high, and the energies that would rest on it are left out.", "With 1, 2 and 3 Nb a reacted structure lies lower in r²SCAN+rVV10, so the intact ones that the energies use are only metastable.", "The program questioned the state or energy of the free atom in PBEsol (fractionally_occupied_shell) and the free atom in rev-vdW-DF2 (fractionally_occupied_shell)."]}, "run_times": ["relaxations with a learned potential, and not DFT, 4 runs (107 atoms): 1 to 30 s each on one shared H100.", "search for a cluster's structures on the learned potential PET-MAD-S v1.6.0 (107 atoms): 592 s on 8 vCPUs (AMD EPYC).", "search for a cluster's structures on the learned potential PET-OMat-S v1.0.0 (107 atoms): 722 s on 8 vCPUs (AMD EPYC).", "r²SCAN+rVV10 points of a first look at a cluster, in the DFT code, 10 runs (107 atoms): 167 to 839 s each on 8 vCPUs (AMD EPYC, Intel Xeon).", "r²SCAN+rVV10 points of a first look at a cluster (first steps chosen on PET-MAD-S v1.6.0, corrected to them), in the DFT code, 3 runs (107 atoms): 324 to 1,022 s each on 8 vCPUs (AMD EPYC 9755, Intel Xeon).", "r²SCAN+rVV10 points of a first look at a cluster (first steps chosen on PET-OMat-S v1.0.0, corrected to them), in the DFT code, 7 runs (107 atoms): 296 to 1,015 s each on 8 vCPUs (AMD EPYC, Intel Xeon).", "r²SCAN+rVV10 points that relax a cluster, in the DFT code, 7 runs (107 atoms): 312 to 2,166 s each on 8 vCPUs (AMD EPYC, Intel Xeon).", "r²SCAN+rVV10 points that relax a cluster (first steps chosen on PET-MAD-S v1.6.0, corrected to them), in the DFT code, 2 runs (107 atoms): 312 to 1,529 s each on 8 vCPUs (AMD EPYC, Intel Xeon).", "r²SCAN+rVV10 points that relax a cluster (first steps chosen on PET-OMat-S v1.0.0, corrected to them), in the DFT code (107 atoms): 256 s on 8 vCPUs (AMD EPYC).", "r²SCAN+rVV10 points that relax a cluster, with the search for lower states, in the DFT code, 5 runs (107 atoms): 265 to 1,450 s each on 16 vCPUs (AMD EPYC, Intel Xeon).", "r²SCAN+rVV10 points that relax a cluster, with the search for lower states (first steps chosen on PET-OMat-S v1.0.0, corrected to them), in the DFT code (107 atoms): 600 s on 16 vCPUs (AMD EPYC).", "PBEsol points that relax a cluster, with the search for lower states, in the DFT code, 2 runs (107 atoms): 212 to 303 s each on 16 vCPUs (AMD EPYC).", "rev-vdW-DF2 points that relax a cluster, with the search for lower states, in the DFT code, 2 runs (107 atoms): 398 to 399 s each on 16 vCPUs (AMD EPYC, Intel Xeon).", "r²SCAN+rVV10 single points of a cluster lifted off its slab, with the search for lower states, in the DFT code, 2 runs (3 atoms): 385 to 404 s each on 8 vCPUs (Intel Xeon)."]}